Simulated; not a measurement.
{"material": "Fm-3m YSb(100) on Imma Zn₂SnO₄(001) [spinel (100)]", "family": "metals on semiconductors and insulators", "design": {"substrate": "Zn2SnO4", "film": "YSb", "fit": 1}, "method": "One abrupt interface between two stoichiometric slabs in vacuum, at 0 K, with the film strained to the substrate. Indices are on the axes of each space group's standard setting. Each crystal was relaxed beforehand in r²SCAN+rVV10 in VASP. The learned potential PET-MAD ranked its faces and endings, and with D3 chose the arrangement, and but for magnetic metals and some other magnets set the film's thinning and inner displacements and each slab's far face, which DFT holds as they are. r²SCAN+rVV10 in our DFT code (PAW, 480 eV, dipole correction) relaxed up to 6 Å on each side of the interface, and the same atoms of each slab alone, for up to three pairs of endings. The values are those of the pair with the highest work of separation less the cost of its two cuts, which is the potential's less what the bare slabs gain in DFT. Band edges are those of the unstrained bulk crystals in HSE06, plus any spin–orbit shift from r²SCAN in VASP, lined up by the atoms' potentials in each slab's middle, and followed to the interface along any field there.", "check_against_measurements": {"summary": "The barriers were compared with published measurements on 249 pairs, whatever face was measured and with a pair's two barriers related by its measured gap, and were 0.45 eV off for electrons and 0.53 for holes (root mean square), with the largest misses on wide gaps. Their differences between two substrates under one metal beat predicting none, though for electrons only narrowly without the gaps of over 5 eV, but those between two metals on one substrate didn't: they were 0.44 eV off against 0.38, though 70% of those measured at 0.2 eV or more had the right sign. The works were compared with those of 62 pairs, mostly from liquid drops on ceramics or glass and then raised by 28% (the median by which the solid metals' calculated surface energies exceed their liquids' measured surface tensions), and were 0.76 J/m² too high on average, most of all on nitrides, SiC and diamond, and their differences were worse than predicting none (1.04 against 0.54 J/m²). The dipole is unchecked. Where two metals' barriers were calculated to differ by 0.65 eV or more, the measured difference was typically a third of that, so a ranking of metals is the calculation's, and may not hold in real contacts. The 25 electron barriers that were calculated at 0.6 eV or less, with 1.5 eV or more for holes, were 0.5 eV too low on average. About a fifth of the library was added after this comparison: most of its magnets, ordered alloys and semimetals, every crystal of over 24 atoms, and those with Pr, Nd or a noble gas. Eleven electron barriers with those metals, seven of them Cr's, were then 0.77 eV off, or 0.43 without Cr on BN, which was 2.2 eV too low. Three more were stopped unfinished.", "properties": {"electron barrier": {"bar": "missed, with an error in a change of substrate of 0.63 eV, against a bar of 0.40 and 1.31 for predicting no change", "least_change_taken_as_resolved": "0.65 eV"}, "hole barrier": {"bar": "missed, with an error in a change of substrate of 0.80 eV, against a bar of 0.40 and 1.71 for predicting no change", "least_change_taken_as_resolved": "0.8 eV"}}, "failed": {"a barrier's change between two metals on one substrate": "an error of 0.44 eV, against a bar of 0.40 and 0.38 for predicting no change", "work of separation": "an error in a change of 1.04 J/m², against a bar of 0.45 and 0.54 for predicting no change"}}, "known_limit": "Against measurements of liquid metals on crystals with a gap, this method's works of separation did worse than predicting no change. They are those of ideal, clean faces, and can be many times the measured ones, above all on diamond, SiC and nitrides. Our DFT code often warns that a k-mesh, which is shifted off Γ, lacks the crystal's symmetry. For 107 bulk crystals with that warning, the HSE06 gaps were within 0.1 eV of VASP's. Its effect on the slabs is untested.", "warnings": ["Zn₂SnO₄ is a small ordered cell, which stands for a crystal whose mixed atoms are usually disordered. Its gap and band edges may differ from a random one's by a few tenths of an eV.", "Nothing tests how far the two crystals would react in time, or whether this interface could be grown. Other faces, endings or oxygen contents can give very different values."], "caution": "Some of these results are doubtful; see the notes after them.", "substrate": {"formula": "Zn2SnO4", "space_group": "Imma", "lattice_lengths_A": [5.984, 6.236, 8.66], "face": "(001)", "cells_in_the_ending": 1, "outer_planes_before_relaxing": "Zn, Zn₂O₄ at 0.9 Å, Zn at 1.9 Å", "on_the_relaxed_bare_face": "each element's outermost atom lies at a depth of 0.0 Å for O, 0.3 Å for Zn and 2.8 Å for Sn", "hse06_gap_eV": 2.82, "r2scan_rvv10_gap_without_spin_orbit_coupling_eV": 1.53, "spin_orbit_coupling_included": true, "bare_ionisation_energy_eV": 6.71, "bare_electron_affinity_eV": 3.9}, "film": {"formula": "YSb", "space_group": "Fm-3m", "lattice_lengths_A": [6.192, 6.192, 6.192], "face": "(100)", "cells_in_the_ending": 1, "outer_planes_before_relaxing": "YSb, YSb at 3.1 Å", "on_the_relaxed_bare_face": "each element's outermost atom lies at a depth of 0.0 Å for Sb and 0.2 Å for Y", "note": "The lattice lengths are the unstrained crystal's, and the bare levels the strained film's.", "bare_work_function_eV": 4.09}, "fit": "2 cells of YSb(100) on 1 of Zn₂SnO₄(001), with [010] along [100], in 37.3 Å² and 100 atoms; the film is strained by +0.7% and −3.4% in the plane and +0.5% along its normal", "values": {"electron_barrier_eV": 0.1, "hole_barrier_eV": 2.71, "work_of_separation_J_per_m2": 1.18, "shortest_distance_across_A": 2.15, "interface_dipole_eV": 0.09}, "standard_errors": {"electron_barrier_eV": 0.2, "hole_barrier_eV": 0.2, "interface_dipole_eV": 0.2}, "definitions": {"electron_barrier_eV": "The substrate's conduction edge less the Fermi level.", "hole_barrier_eV": "The Fermi level less the substrate's valence edge.", "work_of_separation_J_per_m2": "The energy to part the interface into two relaxed slabs, with the film still strained.", "shortest_distance_across_A": "The shortest distance between an atom of the substrate and one of the film.", "interface_dipole_eV": "How far joining raises the film's levels against the substrate's, from where a common vacuum level puts them.", "standard_errors": "Rough allowances for tied endings, a field in a slab, charge in r²SCAN's bands or a semimetal's gap on the k-mesh. They aren't statistical, and leave out the method's own error."}, "search": ["the learned potential PET-MAD, with D3's dispersion, relaxed 32 placings of 2 pairs of endings, and has a work of separation of 1.26 J/m² for this one", "Zn₂SnO₄ ends, before relaxing and in one cell of its face, in Zn, Zn₂O₄ at 0.9 Å, Zn at 1.9 Å", "YSb ends, before relaxing and in one cell of its face, in YSb, YSb at 3.1 Å", "Zn₂SnO₄'s indices are on its ordered cell's axes, and its (001) is the (100) face of its parent spinel"], "other_endings": ["in the same DFT with Zn₂SnO₄ ending in Sn₂O₄, Zn at 1.2 Å, Zn₂O₄ at 2.2 Å, which ranks 0.13 J/m² behind: electron barrier 0.01 eV, hole barrier 2.80 eV, dipole +0.13 eV and work of separation 1.06 J/m², with a bare ionisation energy of 6.77 eV for Zn₂SnO₄ and Y–O nearest across (its joined cell's furthest atom, of O, moved 0.59 Å; less sure, for charge in r²SCAN's own bands and states deep in a bare slab's gap)"], "bonding": "shortest distance across 2.15 Å (Y–O, the film's atom first); contacts within 1.17 times their covalent radii and 0.7 Å of both atoms' shortest: Y–O 2.7 per nm² at 2.15 Å, Sb–Zn 2.7 per nm² at 2.55 Å", "structure": {"cell_A": [[5.984, 0.0, 0.0], [0.0, 6.236, 0.0], [0.0, 0.0, 50.4]], "symbols": "O O Sn Sn O O Zn O O Zn Zn O O Zn O O Sn Sn O O Zn O O Zn Zn O O Zn O O Sn Sn O O Zn O O Zn Zn O O Zn O O Sn Sn O O Zn O O Zn Zn O O Zn O O Sn Sn O O Zn O O Zn Zn O O Zn O O Sn Sn O O Zn O O Zn Zn O O Zn Y Sb Y Sb Y Sb Y Sb Y Sb Y Sb Y Sb Y Sb", "substrate_atoms": 84, "positions_from_the_learned_potential_A": [[4.64, 4.68, 7.04], [1.34, 4.68, 7.05], [5.98, 6.23, 7.26], [5.98, 3.12, 7.26], [1.32, 1.56, 7.11], [4.66, 1.56, 7.11], [2.99, 4.67, 8.22], [5.98, 0.1, 9.26], [5.98, 3.01, 9.26], [1.52, 1.56, 9.26], [4.45, 1.56, 9.25], [2.99, 3.03, 9.38], [2.99, 0.08, 9.38], [5.98, 4.68, 10.29], [1.6, 1.56, 11.42], [4.38, 1.56, 11.42], [2.99, 3.12, 11.43], [2.99, 6.24, 11.43], [4.38, 4.68, 11.47], [1.6, 4.68, 11.47], [0.0, 1.56, 12.65], [2.99, 3.22, 13.47], [2.99, 6.13, 13.47], [4.49, 4.68, 13.59], [1.5, 4.68, 13.59], [0.0, 6.13, 13.72], [0.0, 3.22, 13.72], [2.99, 1.56, 14.54], [4.59, 4.68, 15.75], [1.4, 4.68, 15.75], [0.0, 0.0, 15.76], [0.0, 3.12, 15.76], [1.4, 1.56, 15.77], [4.59, 1.56, 15.77], [2.99, 4.68, 16.98], [0.0, 0.11, 17.8], [0.0, 3.01, 17.8], [1.5, 1.56, 17.92], [4.49, 1.56, 17.92], [2.99, 3.01, 18.05], [2.99, 0.11, 18.05], [0.0, 4.68, 18.87], [1.59, 1.56, 20.08], [4.39, 1.56, 20.08], [2.99, 3.12, 20.09], [2.99, 0.0, 20.09], [4.39, 4.68, 20.1], [1.59, 4.68, 20.1], [0.0, 1.56, 21.31], [2.99, 3.22, 22.13], [2.99, 6.13, 22.13], [4.49, 4.68, 22.25], [1.5, 4.68, 22.25], [0.0, 6.13, 22.38], [0.0, 3.22, 22.38], [2.99, 1.56, 23.2], [4.59, 4.68, 24.41], [1.4, 4.68, 24.41], [0.0, 0.0, 24.42], [0.0, 3.12, 24.42], [1.4, 1.56, 24.42], [4.59, 1.56, 24.42], [2.99, 4.68, 25.64], [5.98, 0.11, 26.47], [5.98, 3.0, 26.47], [1.5, 1.54, 26.56], [4.49, 1.54, 26.56], [2.99, 2.99, 26.67], [2.99, 0.1, 26.73], [0.0, 4.68, 27.5], [1.62, 1.56, 28.79], [4.37, 1.57, 28.79], [2.99, 3.13, 28.68], [2.99, 6.23, 28.77], [4.39, 4.67, 28.74], [1.6, 4.67, 28.74], [0.0, 1.45, 30.0], [2.99, 3.35, 30.74], [2.99, 6.11, 30.88], [4.61, 4.64, 30.87], [1.38, 4.65, 30.87], [5.98, 5.97, 30.82], [0.0, 2.99, 31.32], [3.0, 1.63, 31.6], [0.01, 5.56, 43.08], [0.01, 2.44, 43.36], [0.01, 2.44, 40.17], [0.01, 5.56, 40.09], [0.01, 5.56, 37.0], [0.01, 2.46, 37.02], [0.01, 2.6, 33.4], [0.01, 5.67, 33.9], [3.0, 2.44, 43.08], [3.0, 5.56, 43.36], [3.0, 5.56, 40.17], [3.0, 2.44, 40.09], [3.0, 2.41, 37.06], [3.0, 5.54, 37.07], [3.0, 5.64, 34.05], [3.0, 2.52, 34.0]], "relaxed_positions_A": [[4.64, 4.68, 7.04], [1.34, 4.68, 7.05], [5.98, 6.23, 7.26], [5.98, 3.12, 7.26], [1.32, 1.56, 7.11], [4.66, 1.56, 7.11], [2.99, 4.67, 8.22], [5.98, 0.1, 9.26], [5.98, 3.01, 9.26], [1.52, 1.56, 9.26], [4.45, 1.56, 9.25], [2.99, 3.03, 9.38], [2.99, 0.08, 9.38], [5.98, 4.68, 10.29], [1.6, 1.56, 11.42], [4.38, 1.56, 11.42], [2.99, 3.12, 11.43], [2.99, 6.24, 11.43], [4.38, 4.68, 11.47], [1.6, 4.68, 11.47], [0.0, 1.56, 12.65], [2.99, 3.22, 13.47], [2.99, 6.13, 13.47], [4.49, 4.68, 13.59], [1.5, 4.68, 13.59], [0.0, 6.13, 13.72], [0.0, 3.22, 13.72], [2.99, 1.56, 14.54], [4.59, 4.68, 15.75], [1.4, 4.68, 15.75], [0.0, 0.0, 15.76], [0.0, 3.12, 15.76], [1.4, 1.56, 15.77], [4.59, 1.56, 15.77], [2.99, 4.68, 16.98], [0.0, 0.11, 17.8], [0.0, 3.01, 17.8], [1.5, 1.56, 17.92], [4.49, 1.56, 17.92], [2.99, 3.01, 18.05], [2.99, 0.11, 18.05], [0.0, 4.68, 18.87], [1.59, 1.56, 20.08], [4.39, 1.56, 20.08], [2.99, 3.12, 20.09], [2.99, 0.0, 20.09], [4.39, 4.68, 20.1], [1.59, 4.68, 20.1], [0.0, 1.56, 21.31], [2.99, 3.22, 22.13], [2.99, 6.13, 22.13], [4.49, 4.68, 22.25], [1.5, 4.68, 22.25], [0.0, 6.13, 22.38], [0.0, 3.22, 22.38], [2.99, 1.56, 23.2], [4.59, 4.68, 24.41], [1.4, 4.68, 24.41], [0.0, 0.0, 24.42], [0.0, 3.12, 24.42], [1.4, 1.56, 24.42], [4.59, 1.56, 24.42], [2.99, 4.68, 25.64], [5.98, 0.11, 26.46], [5.98, 3.0, 26.46], [1.5, 1.54, 26.58], [4.49, 1.54, 26.58], [2.99, 2.99, 26.66], [2.99, 0.1, 26.73], [0.0, 4.68, 27.52], [1.62, 1.56, 28.78], [4.37, 1.56, 28.78], [2.99, 3.13, 28.68], [2.99, 6.22, 28.77], [4.38, 4.67, 28.72], [1.6, 4.67, 28.72], [0.0, 1.45, 30.01], [2.99, 3.35, 30.72], [2.99, 6.12, 30.87], [4.62, 4.62, 30.89], [1.37, 4.62, 30.89], [5.99, 5.95, 30.78], [0.0, 2.99, 31.31], [3.0, 1.64, 31.6], [0.01, 5.55, 43.08], [0.01, 2.43, 43.35], [0.01, 2.43, 40.17], [0.01, 5.55, 40.08], [0.01, 5.55, 36.98], [0.01, 2.45, 36.99], [0.01, 2.6, 33.43], [0.01, 5.68, 33.82], [3.0, 2.43, 43.08], [3.0, 5.55, 43.35], [3.0, 5.55, 40.17], [3.0, 2.43, 40.08], [3.0, 2.42, 37.06], [3.0, 5.54, 37.03], [3.0, 5.68, 34.01], [3.0, 2.55, 33.98]], "largest_force_eV_per_A": 0.026}, "notes_on_the_results": {"warnings": ["The Fermi level has reached r²SCAN's own conduction band, whose carriers hold it back, so the barriers are less sure. The edges are read just behind the relaxed atoms.", "YSb has few states at its Fermi level, which its faces, strain or doping can therefore move, and it's calculated without spin–orbit coupling.", "Alone, the slab of Zn₂SnO₄ has rearranged, moving an atom of Zn by 1.9 Å. Its bare levels are that slab's, and the work is measured against it."]}, "run_times": ["structure search with the learned potential PET-MAD and D3 (100 atoms): 237 s on 16 vCPUs (Intel Xeon).", "r²SCAN+rVV10 potentials and edges of a bulk crystal in our DFT code (14 atoms): 10 s on 16 vCPUs (AMD EPYC).", "HSE06 band edges of a bulk crystal in our DFT code (14 atoms): 15 s on 16 vCPUs (AMD EPYC).", "r²SCAN+rVV10 relaxation of a slab in our DFT code, 5 runs (16 to 100 atoms): 37 to 292 s each on 16 vCPUs (AMD EPYC).", "r²SCAN+rVV10 single point of a slab in our DFT code, 4 runs (84 to 100 atoms): 157 to 363 s each on 60 vCPUs (Intel Xeon).", "r²SCAN+rVV10 single point of a slab in our DFT code (16 atoms): 30 s on 16 vCPUs (AMD EPYC)."]}